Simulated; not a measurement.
{"series": "Nb clusters on bare GaN(10-10)", "what_changes": "the number of atoms", "about": "These values are gathered from the members' own records, and the series may have further members that aren't given here. A pair of members is compared in the methods that have both. The methods disagree on it if two put it in opposite orders, each by more than any stated margin, and it's otherwise too close to tell if one is within that margin. Signs are counted likewise. A percentage is null where the mean size is within the margin. Agreement between methods doesn't show that they're right.", "quantities": [{"quantity": "binding of the last atom, against a lone adatom, in eV", "methods_and_checks": ["Slab DFT in our DFT code, on the lowest flat and heaped clusters that a search with learned potentials and DFT found. Each semilocal method relaxed those, and any hybrid's or VASP's values are single points. A positive binding is a gain. One that breaks or much stretches a bond of the slab counts as reacted, and is used only where no other was found, or where most clusters react. A cluster is heaped if an atom sits on top of others, or stands over 1.2 Å above one and clearly further from the slab, so an upright one counts. Any other is called flat, and can be tilted, puckered or even three-dimensional. Either may be a saddle. This method missed our own marks against measurements. In r²SCAN+rVV10, dimers' binding on metals had a median error of 47% (0.09 eV; always guessing the measured median gives 34%), too strong in 6 of 14, with the right sign in 10 of 11 changes over 0.1 eV. Lone atoms' binding, nearly all on metals, had a median error of 26% (0.53 eV; always guessing the measured median gives 15%), too strong in 21 of 26, with the right sign in 48 of 62 changes over 0.1 eV. Whether the flat cluster of six is the lower gave the observed wetting in 50 of 59 pairs, and wrongly said 'wets' in 9 and 'does not wet' in 0, while guessing that metals alone are wetted gets 50. No nitride, silica or passivated face was among these. The search can miss a form's lowest cluster, and the slab, its mesh or a sheet's cell can be too small. A search of twice the effort from another seed, on 25 random pairs whose surface mostly stays intact, ended over 0.1 eV lower for 8 of 129 structures and as much higher for 1 (by at most 1.2 eV, or 11% of that one's binding against free atoms). It found 6 forms that the first hadn't, and missed 3. With a denser mesh (and a metal one layer thicker) or a wider sheet, the binding per atom of 12 clusters of four against free atoms moved by at most 0.09 eV (2%). Heaped less flat moved by at most 0.11 eV (10% of its mean size), but for one case whose new search missed the lowest heap, by 2.0 eV."], "members": [{"member": "2 atoms", "note": "A reacted structure lies 0.7 eV lower in r²SCAN+rVV10. Its own record lists doubts.", "r²SCAN+rVV10": -0.01, "PBEsol": 0.2, "rev-vdW-DF2": -0.03, "HSE06+D3(BJ)": 0.18}, {"member": "3 atoms", "note": "Its flat form's atoms differ in height by 1.0 Å, so that form isn't a level layer. Its own record lists doubts.", "r²SCAN+rVV10": 1.03, "PBEsol": 1.12, "rev-vdW-DF2": 0.75}, {"member": "4 atoms", "note": "Its flat form's atoms differ in height by 1.1 Å, so that form isn't a level layer. Its own record lists doubts.", "r²SCAN+rVV10": 0.97, "PBEsol": 0.99, "rev-vdW-DF2": 0.81}, {"member": "5 atoms", "note": "Its own record lists doubts.", "r²SCAN+rVV10": 0.79, "PBEsol": 0.9, "rev-vdW-DF2": 0.68}, {"member": "6 atoms", "note": "Its flat form's atoms differ in height by 1.2 Å, so that form isn't a level layer. A reacted structure lies 3.5 eV lower in r²SCAN+rVV10. Its own record lists doubts.", "r²SCAN+rVV10": 0.75, "PBEsol": 1.13, "rev-vdW-DF2": 0.73}], "agreement": {"margin": 0.05, "all methods": {"on_each_member's_sign": {"agree": 4, "disagree": 0, "too_close_to_tell": 1}, "on_each_pair's_order": {"agree": 6, "disagree": 2, "too_close_to_tell": 2}}, "PBEsol against r²SCAN+rVV10": {"on_each_member's_sign": {"agree": 4, "disagree": 0, "too_close_to_tell": 1}, "on_each_pair's_order": {"agree": 7, "disagree": 1, "too_close_to_tell": 2}, "mean_difference": 0.162, "mean_absolute_difference_as_percent_of_the_mean_size": 22.8, "mean_absolute_difference_in_changes_between_members_as_percent_of_their_mean_size": 36.5}, "rev-vdW-DF2 against r²SCAN+rVV10": {"on_each_member's_sign": {"agree": 4, "disagree": 0, "too_close_to_tell": 1}, "on_each_pair's_order": {"agree": 7, "disagree": 1, "too_close_to_tell": 2}, "mean_difference": -0.118, "mean_absolute_difference_as_percent_of_the_mean_size": 16.6, "mean_absolute_difference_in_changes_between_members_as_percent_of_their_mean_size": 28.7}}}, {"quantity": "energy per atom over the bulk metal, in eV", "methods_and_checks": ["Slab DFT in our DFT code, on the lowest flat and heaped clusters that a search with learned potentials and DFT found. Each semilocal method relaxed those, and any hybrid's or VASP's values are single points. A positive binding is a gain. One that breaks or much stretches a bond of the slab counts as reacted, and is used only where no other was found, or where most clusters react. A cluster is heaped if an atom sits on top of others, or stands over 1.2 Å above one and clearly further from the slab, so an upright one counts. Any other is called flat, and can be tilted, puckered or even three-dimensional. Either may be a saddle. This method missed our own marks against measurements. In r²SCAN+rVV10, dimers' binding on metals had a median error of 47% (0.09 eV; always guessing the measured median gives 34%), too strong in 6 of 14, with the right sign in 10 of 11 changes over 0.1 eV. Lone atoms' binding, nearly all on metals, had a median error of 26% (0.53 eV; always guessing the measured median gives 15%), too strong in 21 of 26, with the right sign in 48 of 62 changes over 0.1 eV. Whether the flat cluster of six is the lower gave the observed wetting in 50 of 59 pairs, and wrongly said 'wets' in 9 and 'does not wet' in 0, while guessing that metals alone are wetted gets 50. No nitride, silica or passivated face was among these. The search can miss a form's lowest cluster, and the slab, its mesh or a sheet's cell can be too small. A search of twice the effort from another seed, on 25 random pairs whose surface mostly stays intact, ended over 0.1 eV lower for 8 of 129 structures and as much higher for 1 (by at most 1.2 eV, or 11% of that one's binding against free atoms). It found 6 forms that the first hadn't, and missed 3. With a denser mesh (and a metal one layer thicker) or a wider sheet, the binding per atom of 12 clusters of four against free atoms moved by at most 0.09 eV (2%). Heaped less flat moved by at most 0.11 eV (10% of its mean size), but for one case whose new search missed the lowest heap, by 2.0 eV."], "members": [{"member": "2 atoms", "note": "A reacted structure lies 0.7 eV lower in r²SCAN+rVV10. Its own record lists doubts.", "r²SCAN+rVV10": 2.01, "PBEsol": 2.16, "rev-vdW-DF2": 1.89}, {"member": "3 atoms", "note": "Its flat form's atoms differ in height by 1.0 Å, so that form isn't a level layer. Its own record lists doubts.", "r²SCAN+rVV10": 1.66, "PBEsol": 1.82, "rev-vdW-DF2": 1.64}, {"member": "4 atoms", "note": "Its flat form's atoms differ in height by 1.1 Å, so that form isn't a level layer. Its own record lists doubts.", "r²SCAN+rVV10": 1.51, "PBEsol": 1.68, "rev-vdW-DF2": 1.49}, {"member": "5 atoms", "note": "Its own record lists doubts.", "r²SCAN+rVV10": 1.45, "PBEsol": 1.62, "rev-vdW-DF2": 1.44}, {"member": "6 atoms", "note": "Its flat form's atoms differ in height by 1.2 Å, so that form isn't a level layer. A reacted structure lies 3.5 eV lower in r²SCAN+rVV10. Its own record lists doubts.", "r²SCAN+rVV10": 1.41, "PBEsol": 1.54, "rev-vdW-DF2": 1.39}], "agreement": {"margin": 0.04, "all methods": {"on_each_member's_sign": {"agree": 5, "disagree": 0}, "on_each_pair's_order": {"agree": 9, "disagree": 0, "too_close_to_tell": 1}}, "PBEsol against r²SCAN+rVV10": {"on_each_member's_sign": {"agree": 5, "disagree": 0}, "on_each_pair's_order": {"agree": 9, "disagree": 0, "too_close_to_tell": 1}, "mean_difference": 0.156, "mean_absolute_difference_as_percent_of_the_mean_size": 9.7, "mean_absolute_difference_in_changes_between_members_as_percent_of_their_mean_size": 7.1}, "rev-vdW-DF2 against r²SCAN+rVV10": {"on_each_member's_sign": {"agree": 5, "disagree": 0}, "on_each_pair's_order": {"agree": 9, "disagree": 0, "too_close_to_tell": 1}, "mean_difference": -0.038, "mean_absolute_difference_as_percent_of_the_mean_size": 2.4, "mean_absolute_difference_in_changes_between_members_as_percent_of_their_mean_size": 15.6}}}, {"quantity": "heaped less flat, for the whole cluster (positive if flat is lower), in eV", "methods_and_checks": ["Slab DFT in our DFT code, on the lowest flat and heaped clusters that a search with learned potentials and DFT found. Each semilocal method relaxed those, and any hybrid's or VASP's values are single points. A positive binding is a gain. One that breaks or much stretches a bond of the slab counts as reacted, and is used only where no other was found, or where most clusters react. A cluster is heaped if an atom sits on top of others, or stands over 1.2 Å above one and clearly further from the slab, so an upright one counts. Any other is called flat, and can be tilted, puckered or even three-dimensional. Either may be a saddle. This method missed our own marks against measurements. In r²SCAN+rVV10, dimers' binding on metals had a median error of 47% (0.09 eV; always guessing the measured median gives 34%), too strong in 6 of 14, with the right sign in 10 of 11 changes over 0.1 eV. Lone atoms' binding, nearly all on metals, had a median error of 26% (0.53 eV; always guessing the measured median gives 15%), too strong in 21 of 26, with the right sign in 48 of 62 changes over 0.1 eV. Whether the flat cluster of six is the lower gave the observed wetting in 50 of 59 pairs, and wrongly said 'wets' in 9 and 'does not wet' in 0, while guessing that metals alone are wetted gets 50. No nitride, silica or passivated face was among these. The search can miss a form's lowest cluster, and the slab, its mesh or a sheet's cell can be too small. A search of twice the effort from another seed, on 25 random pairs whose surface mostly stays intact, ended over 0.1 eV lower for 8 of 129 structures and as much higher for 1 (by at most 1.2 eV, or 11% of that one's binding against free atoms). It found 6 forms that the first hadn't, and missed 3. With a denser mesh (and a metal one layer thicker) or a wider sheet, the binding per atom of 12 clusters of four against free atoms moved by at most 0.09 eV (2%). Heaped less flat moved by at most 0.11 eV (10% of its mean size), but for one case whose new search missed the lowest heap, by 2.0 eV."], "members": [{"member": "3 atoms", "note": "Its flat form's atoms differ in height by 1.0 Å, so that form isn't a level layer. Its own record lists doubts.", "r²SCAN+rVV10": 1.5, "PBEsol": 1.35, "rev-vdW-DF2": 1.27}, {"member": "4 atoms", "note": "Its flat form's atoms differ in height by 1.1 Å, so that form isn't a level layer. Its own record lists doubts.", "r²SCAN+rVV10": 1.55, "PBEsol": 1.36, "rev-vdW-DF2": 1.46, "HSE06+D3(BJ)": 1.58}, {"member": "5 atoms", "note": "Its own record lists doubts.", "r²SCAN+rVV10": 0.92, "PBEsol": 0.75, "rev-vdW-DF2": 0.79}, {"member": "6 atoms", "note": "Its flat form's atoms differ in height by 1.2 Å, so that form isn't a level layer. A reacted structure lies 3.5 eV lower in r²SCAN+rVV10. Its own record lists doubts.", "r²SCAN+rVV10": 0.61, "PBEsol": 0.61, "rev-vdW-DF2": 0.61, "HSE06+D3(BJ)": 0.52}], "agreement": {"margin": 0.05, "all methods": {"on_each_member's_sign": {"agree": 4, "disagree": 0}, "on_each_pair's_order": {"agree": 5, "disagree": 0, "too_close_to_tell": 1}}, "PBEsol against r²SCAN+rVV10": {"on_each_member's_sign": {"agree": 4, "disagree": 0}, "on_each_pair's_order": {"agree": 5, "disagree": 0, "too_close_to_tell": 1}, "mean_difference": -0.127, "mean_absolute_difference_as_percent_of_the_mean_size": 11.1, "mean_absolute_difference_in_changes_between_members_as_percent_of_their_mean_size": 17.4}, "rev-vdW-DF2 against r²SCAN+rVV10": {"on_each_member's_sign": {"agree": 4, "disagree": 0}, "on_each_pair's_order": {"agree": 5, "disagree": 0, "too_close_to_tell": 1}, "mean_difference": -0.113, "mean_absolute_difference_as_percent_of_the_mean_size": 9.8, "mean_absolute_difference_in_changes_between_members_as_percent_of_their_mean_size": 21.5}, "HSE06+D3(BJ) against r²SCAN+rVV10": {"on_each_member's_sign": {"agree": 2, "disagree": 0}, "on_each_pair's_order": {"agree": 1, "disagree": 0}, "mean_difference": -0.03, "mean_absolute_difference_as_percent_of_the_mean_size": 5.6, "mean_absolute_difference_in_changes_between_members_as_percent_of_their_mean_size": 12.8}}}]}